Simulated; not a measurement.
{"series": "Selective deposition: MoCl₅ [molybdenum pentachloride] on a layer of each inhibitor on a disordered RuO₂ layer on Ru(0001), with 3.8 OH per nm² (a model of ruthenium's native oxide)", "what_changes": "the inhibitor", "about": "These values are gathered from the members' own records, and the series may have further members that aren't given here. A pair of members is compared in the methods that have both. The methods disagree on it if two put it in opposite orders, each by more than any stated margin, and it's otherwise too close to tell if one is within that margin. Signs are counted likewise. A percentage is null where the mean size is within the margin. Agreement between methods doesn't show that they're right.", "quantities": [{"quantity": "the whole precursor's adsorption energy on the full layer, in eV", "methods_and_checks": ["Plane-wave PAW DFT on slabs in the DFT code. Learned potentials proposed the structures, r²SCAN+rVV10 converged them, and any other method is a single point on those. Energies have no zero-point terms. Each member has the fastest of its searched reactions, by transition-state theory at 250 °C and 10 Pa, so the sort can change along the series. A product can fall back until its by-product leaves, or until a further step uses it up, which is assumed to take a second. An H atom that splits off an arriving molecule on a metal is assumed not to return. The layer is one packing in a small periodic cell, on an ideal slab, and a missing molecule repeats in every cell. A real layer has a range of gaps, and boundaries and dirt, and can spread aside to make room. A co-reactant can also change it, as by hydrolysing a silane's remaining ligands. So these numbers don't say whether a real film grows. No barrier in a layer has been checked against a measurement. Forty cases on layers were searched again, from another seed and with twice the effort. In r²SCAN+rVV10, 76 bound states moved by 0.06 eV on average (5% of the binding), and three were lower by 0.2 to 0.9 eV. 126 reactions' tops moved by 0.15 eV (13% of their mean distance from the gas's level): 12 were lower by 0.2 to 1.3 eV, and 14 higher by 0.2 to 1.0. So the fastest rate at 250 °C moved over a hundredfold on 17 of 75 faces. Both searches share their potentials and their rules for sites, and can miss the same path. These are calculated steps on ideal slabs, and no forecast of whether or where a film grows, even where the methods agree. A rule that we built on such steps called 22 of 50 published cases of selective deposition rightly (44%), where always saying “no selectivity” gets 25."], "members": [{"member": "AcOH [acetic acid]", "r²SCAN+rVV10": -1.52, "rev-vdW-DF2": -1.1, "optB88-vdW": -1.37}, {"member": "EtOH [ethanol]", "note": "It's held by a transfer of charge, with no bond, and so this depends on its coverage.", "r²SCAN+rVV10": -1.11, "rev-vdW-DF2": -0.76, "optB88-vdW": -1.02}, {"member": "Hacac [acetylacetone (enol)]", "r²SCAN+rVV10": -1.67, "rev-vdW-DF2": -1.58, "optB88-vdW": -1.84}, {"member": "SiMe₃(NMe₂) [(dimethylamino)trimethylsilane]", "r²SCAN+rVV10": -0.71, "rev-vdW-DF2": -0.6, "optB88-vdW": -0.82}, {"member": "hexyne [3-hexyne]", "rev-vdW-DF2": -1.6, "optB88-vdW": -1.95}]}, {"quantity": "the energy of the fastest reaction's top on the full layer, from the reactants, in eV"}, {"quantity": "the whole precursor's adsorption energy on the layer with one molecule missing, in eV", "methods_and_checks": ["Plane-wave PAW DFT on slabs in the DFT code. Learned potentials proposed the structures, r²SCAN+rVV10 converged them, and any other method is a single point on those. Energies have no zero-point terms. Each member has the fastest of its searched reactions, by transition-state theory at 250 °C and 10 Pa, so the sort can change along the series. A product can fall back until its by-product leaves, or until a further step uses it up, which is assumed to take a second. An H atom that splits off an arriving molecule on a metal is assumed not to return. The layer is one packing in a small periodic cell, on an ideal slab, and a missing molecule repeats in every cell. A real layer has a range of gaps, and boundaries and dirt, and can spread aside to make room. A co-reactant can also change it, as by hydrolysing a silane's remaining ligands. So these numbers don't say whether a real film grows. No barrier in a layer has been checked against a measurement. Forty cases on layers were searched again, from another seed and with twice the effort. In r²SCAN+rVV10, 76 bound states moved by 0.06 eV on average (5% of the binding), and three were lower by 0.2 to 0.9 eV. 126 reactions' tops moved by 0.15 eV (13% of their mean distance from the gas's level): 12 were lower by 0.2 to 1.3 eV, and 14 higher by 0.2 to 1.0. So the fastest rate at 250 °C moved over a hundredfold on 17 of 75 faces. Both searches share their potentials and their rules for sites, and can miss the same path. These are calculated steps on ideal slabs, and no forecast of whether or where a film grows, even where the methods agree. A rule that we built on such steps called 22 of 50 published cases of selective deposition rightly (44%), where always saying “no selectivity” gets 25."], "members": [{"member": "AcOH [acetic acid]", "r²SCAN+rVV10": -1.98, "rev-vdW-DF2": -1.6, "optB88-vdW": -1.84}, {"member": "EtOH [ethanol]", "r²SCAN+rVV10": -1.29, "rev-vdW-DF2": -0.94, "optB88-vdW": -1.2}, {"member": "Hacac [acetylacetone (enol)]", "r²SCAN+rVV10": -2.18, "rev-vdW-DF2": -2.1, "optB88-vdW": -2.31}, {"member": "SiMe₃(NMe₂) [(dimethylamino)trimethylsilane]", "r²SCAN+rVV10": -1.54, "rev-vdW-DF2": -1.54, "optB88-vdW": -1.76}]}, {"quantity": "the energy of the fastest reaction's top on the layer with one molecule missing, from the reactants, in eV"}]}